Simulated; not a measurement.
{"material": "I4/mmm MoSi₂(001) on P2₁/c TaON(11-1)", "family": "metals on semiconductors and insulators", "design": {"substrate": "TaON", "film": "MoSi2", "fit": 1}, "method": "One abrupt interface between two stoichiometric slabs in vacuum, at 0 K, with the film strained to the substrate. Indices are on the axes of each space group's standard setting. Each crystal was relaxed beforehand in r²SCAN+rVV10 in VASP. The learned potential PET-MAD ranked its faces and endings, and with D3 chose the arrangement, and but for magnetic metals and some other magnets set the film's thinning and inner displacements and each slab's far face, which DFT holds as they are. r²SCAN+rVV10 in our DFT code (PAW, 480 eV, dipole correction) relaxed up to 6 Å on each side of the interface, and the same atoms of each slab alone, for up to three pairs of endings. The values are those of the pair with the highest work of separation less the cost of its two cuts, which is the potential's less what the bare slabs gain in DFT. Band edges are those of the unstrained bulk crystals in HSE06, plus any spin–orbit shift from r²SCAN in VASP, lined up by the atoms' potentials in each slab's middle, and followed to the interface along any field there.", "check_against_measurements": {"summary": "The barriers were compared with published measurements on 249 pairs, whatever face was measured and with a pair's two barriers related by its measured gap, and were 0.45 eV off for electrons and 0.53 for holes (root mean square), with the largest misses on wide gaps. Their differences between two substrates under one metal beat predicting none, though for electrons only narrowly without the gaps of over 5 eV, but those between two metals on one substrate didn't: they were 0.44 eV off against 0.38, though 70% of those measured at 0.2 eV or more had the right sign. The works were compared with those of 62 pairs, mostly from liquid drops on ceramics or glass and then raised by 28% (the median by which the solid metals' calculated surface energies exceed their liquids' measured surface tensions), and were 0.76 J/m² too high on average, most of all on nitrides, SiC and diamond, and their differences were worse than predicting none (1.04 against 0.54 J/m²). The dipole is unchecked. Where two metals' barriers were calculated to differ by 0.65 eV or more, the measured difference was typically a third of that, so a ranking of metals is the calculation's, and may not hold in real contacts. The 25 electron barriers that were calculated at 0.6 eV or less, with 1.5 eV or more for holes, were 0.5 eV too low on average. About a fifth of the library was added after this comparison: most of its magnets, ordered alloys and semimetals, every crystal of over 24 atoms, and those with Pr, Nd or a noble gas. Eleven electron barriers with those metals, seven of them Cr's, were then 0.77 eV off, or 0.43 without Cr on BN, which was 2.2 eV too low. Three more were stopped unfinished.", "properties": {"electron barrier": {"bar": "missed, with an error in a change of substrate of 0.63 eV, against a bar of 0.40 and 1.31 for predicting no change", "least_change_taken_as_resolved": "0.65 eV"}, "hole barrier": {"bar": "missed, with an error in a change of substrate of 0.80 eV, against a bar of 0.40 and 1.71 for predicting no change", "least_change_taken_as_resolved": "0.8 eV"}}, "failed": {"a barrier's change between two metals on one substrate": "an error of 0.44 eV, against a bar of 0.40 and 0.38 for predicting no change", "work of separation": "an error in a change of 1.04 J/m², against a bar of 0.45 and 0.54 for predicting no change"}}, "known_limit": "Against measurements of liquid metals on crystals with a gap, this method's works of separation did worse than predicting no change. They are those of ideal, clean faces, and can be many times the measured ones, above all on diamond, SiC and nitrides.", "warnings": ["Nothing tests how far the two crystals would react in time, or whether this interface could be grown. Other faces, endings or oxygen contents can give very different values."], "caution": "Some of these results are doubtful; see the notes after them.", "substrate": {"formula": "TaON", "space_group": "P2_1/c", "lattice_lengths_A": [4.957, 5.031, 5.174], "face": "(11-1)", "cells_in_the_ending": 1, "outer_planes_before_relaxing": "O, N₂ at 0.4 Å, Ta₂O at 1.0 Å, Ta₂O at 1.4 Å", "on_the_relaxed_bare_face": "each element's outermost atom lies at a depth of 0.0 Å for O, 0.3 Å for N and 0.8 Å for Ta", "hse06_gap_eV": 3.08, "r2scan_rvv10_gap_without_spin_orbit_coupling_eV": 2.31, "spin_orbit_coupling_included": true, "bare_ionisation_energy_eV": 7.29, "bare_electron_affinity_eV": 4.21}, "film": {"formula": "MoSi2", "space_group": "I4/mmm", "lattice_lengths_A": [3.198, 3.198, 7.817], "face": "(001)", "cells_in_the_ending": 1, "outer_planes_before_relaxing": "Si, Mo at 1.3 Å, Si at 2.6 Å", "on_the_relaxed_bare_face": "each element's outermost atom lies at a depth of 0.0 Å for Si and 1.2 Å for Mo", "note": "The lattice lengths are the unstrained crystal's, and the bare levels the strained film's.", "bare_work_function_eV": 4.62}, "fit": "4 cells of MoSi₂(001) on 1 of TaON(11-1), with [010] along [101], in 41.5 Å² and 108 atoms; the film is strained by +2.8% and −1.3% in the plane and +0.1% along its normal", "values": {"electron_barrier_eV": 0.27, "hole_barrier_eV": 2.81, "work_of_separation_J_per_m2": 2.11, "shortest_distance_across_A": 1.71, "interface_dipole_eV": 0.13}, "standard_errors": {"electron_barrier_eV": 0.2, "hole_barrier_eV": 0.2, "interface_dipole_eV": 0.2}, "definitions": {"electron_barrier_eV": "The substrate's conduction edge less the Fermi level.", "hole_barrier_eV": "The Fermi level less the substrate's valence edge.", "work_of_separation_J_per_m2": "The energy to part the interface into two relaxed slabs, with the film still strained.", "shortest_distance_across_A": "The shortest distance between an atom of the substrate and one of the film.", "interface_dipole_eV": "How far joining raises the film's levels against the substrate's, from where a common vacuum level puts them.", "standard_errors": "Rough allowances for tied endings, a field in a slab, charge in r²SCAN's bands or a semimetal's gap on the k-mesh. They aren't statistical, and leave out the method's own error."}, "search": ["the learned potential PET-MAD, with D3's dispersion, relaxed 32 placings, and has a work of separation of 2.09 J/m² for this one", "TaON ends, before relaxing and in one cell of its face, in O, N₂ at 0.4 Å, Ta₂O at 1.0 Å, Ta₂O at 1.4 Å", "MoSi₂ ends, before relaxing and in one cell of its face, in Si, Mo at 1.3 Å, Si at 2.6 Å"], "other_endings": [], "bonding": "shortest distance across 1.71 Å (Si–O, the film's atom first); contacts within 1.17 times their covalent radii and 0.7 Å of both atoms' shortest: Si–O 2.4 per nm² at 1.71 Å, Si–N 4.8 per nm² at 1.76–1.86 Å, Si–Ta 2.4 per nm² at 2.70 Å, Mo–Ta 2.4 per nm² at 3.43 Å", "structure": {"cell_A": [[6.544, 0.0, 0.0], [3.104, 6.344, 0.0], [0.0, 0.0, 43.2]], "symbols": "O N N Ta O Ta Ta O Ta N N O O N N Ta O Ta Ta O Ta N N O O N N Ta O Ta Ta O Ta N N O O N N Ta O Ta Ta O Ta N N O O N N Ta O Ta Ta O Ta N N O O N N Ta O Ta Ta O Ta N N O Si Mo Si Si Mo Si Si Mo Si Si Mo Si Si Mo Si Si Mo Si Si Mo Si Si Mo Si Si Mo Si Si Mo Si Si Mo Si Si Mo Si", "substrate_atoms": 72, "positions_from_the_learned_potential_A": [[4.09, 2.14, 6.95], [1.19, 1.32, 7.25], [5.75, 4.39, 7.29], [5.87, 2.36, 7.72], [5.66, 0.14, 7.71], [4.27, 5.79, 7.96], [7.48, 5.06, 8.27], [2.9, 4.21, 8.0], [2.66, 2.19, 8.3], [3.01, 0.14, 8.73], [7.35, 3.15, 8.97], [4.77, 2.34, 9.32], [3.97, 6.03, 9.89], [7.83, 5.36, 10.28], [2.56, 2.02, 10.47], [5.97, 6.26, 10.77], [5.7, 4.27, 10.98], [7.72, 3.4, 11.01], [4.4, 2.72, 11.24], [6.41, 1.86, 11.32], [9.21, 6.25, 11.51], [3.02, 4.14, 11.77], [4.26, 0.79, 12.0], [1.55, 0.07, 12.33], [7.42, 3.72, 13.0], [4.73, 3.01, 13.33], [9.07, 6.0, 13.56], [2.87, 3.9, 13.82], [2.6, 1.92, 14.05], [4.59, 1.08, 14.09], [1.28, 0.36, 14.3], [6.38, 5.86, 14.34], [6.11, 3.89, 14.57], [6.45, 1.78, 14.83], [4.24, 4.77, 15.06], [8.1, 4.06, 15.39], [4.32, 1.37, 16.06], [1.63, 0.65, 16.4], [5.96, 3.65, 16.63], [6.31, 1.54, 16.89], [9.14, 5.91, 17.12], [4.59, 5.07, 17.16], [7.83, 4.35, 17.36], [3.27, 3.51, 17.4], [3.0, 1.53, 17.64], [6.45, 5.77, 17.89], [7.68, 2.42, 18.12], [4.99, 1.71, 18.46], [4.32, 5.36, 19.13], [8.17, 4.63, 19.48], [2.86, 1.3, 19.7], [6.31, 5.52, 19.92], [6.04, 3.55, 20.22], [1.47, 2.7, 20.22], [4.73, 1.97, 20.41], [6.7, 1.16, 20.45], [2.98, 5.53, 20.68], [3.35, 3.4, 21.0], [4.57, 0.06, 21.2], [4.98, 5.74, 21.49], [7.75, 2.96, 22.23], [5.1, 2.24, 22.56], [2.88, 5.29, 22.75], [3.18, 3.14, 23.0], [2.96, 1.18, 23.34], [4.99, 0.35, 23.34], [4.76, 5.94, 23.39], [6.67, 5.15, 23.55], [6.42, 3.11, 23.8], [6.94, 1.02, 24.2], [4.55, 4.06, 24.31], [1.79, 3.48, 24.53], [7.68, 4.04, 36.25], [6.08, 2.46, 35.02], [7.68, 4.04, 33.76], [9.27, 5.63, 32.46], [7.68, 4.05, 31.19], [6.09, 2.46, 29.9], [7.66, 4.06, 28.62], [6.09, 2.5, 27.32], [7.88, 3.96, 26.1], [4.41, 4.04, 36.25], [2.81, 2.46, 35.02], [4.41, 4.04, 33.76], [6.0, 5.63, 32.46], [4.41, 4.05, 31.19], [2.82, 2.45, 29.89], [4.4, 4.05, 28.61], [2.85, 2.41, 27.38], [4.4, 4.03, 26.08], [1.22, 0.87, 36.25], [9.27, 5.63, 35.02], [1.22, 0.87, 33.76], [2.81, 2.46, 32.46], [1.22, 0.87, 31.19], [9.27, 5.64, 29.9], [1.23, 0.86, 28.59], [9.26, 5.62, 27.37], [0.95, 0.92, 25.97], [4.49, 0.87, 36.25], [6.0, 5.63, 35.02], [4.49, 0.87, 33.76], [6.09, 2.46, 32.46], [4.49, 0.87, 31.19], [6.0, 5.64, 29.88], [4.51, 0.86, 28.58], [5.98, 5.66, 27.31], [4.53, 0.88, 25.98]], "relaxed_positions_A": [[4.09, 2.14, 6.95], [1.19, 1.32, 7.25], [5.75, 4.39, 7.29], [5.87, 2.36, 7.72], [5.66, 0.14, 7.71], [4.27, 5.79, 7.96], [7.48, 5.06, 8.27], [2.9, 4.21, 8.0], [2.66, 2.19, 8.3], [3.01, 0.14, 8.73], [7.35, 3.15, 8.97], [4.77, 2.34, 9.32], [3.97, 6.03, 9.89], [7.83, 5.36, 10.28], [2.56, 2.02, 10.47], [5.97, 6.26, 10.77], [5.7, 4.27, 10.98], [7.72, 3.4, 11.01], [4.4, 2.72, 11.24], [6.41, 1.86, 11.32], [9.21, 6.25, 11.51], [3.02, 4.14, 11.77], [4.26, 0.79, 12.0], [1.55, 0.07, 12.33], [7.42, 3.72, 13.0], [4.73, 3.01, 13.33], [9.07, 6.0, 13.56], [2.87, 3.9, 13.82], [2.6, 1.92, 14.05], [4.59, 1.08, 14.09], [1.28, 0.36, 14.3], [6.38, 5.86, 14.34], [6.11, 3.89, 14.57], [6.45, 1.78, 14.83], [4.24, 4.77, 15.06], [8.1, 4.06, 15.39], [4.32, 1.37, 16.06], [1.63, 0.65, 16.4], [5.96, 3.65, 16.63], [6.31, 1.54, 16.89], [9.14, 5.91, 17.12], [4.59, 5.07, 17.16], [7.83, 4.35, 17.36], [3.27, 3.51, 17.4], [3.0, 1.53, 17.64], [6.45, 5.77, 17.89], [7.68, 2.42, 18.12], [4.99, 1.71, 18.46], [4.32, 5.36, 19.13], [8.18, 4.63, 19.46], [2.85, 1.3, 19.7], [6.31, 5.52, 19.94], [6.04, 3.55, 20.2], [1.47, 2.71, 20.23], [4.72, 1.97, 20.43], [6.71, 1.14, 20.46], [2.99, 5.52, 20.69], [3.35, 3.41, 20.98], [4.58, 0.05, 21.19], [4.99, 5.71, 21.51], [7.75, 2.97, 22.22], [5.1, 2.25, 22.52], [2.88, 5.3, 22.74], [3.17, 3.15, 23.0], [2.94, 1.2, 23.28], [4.96, 0.34, 23.35], [4.74, 5.95, 23.43], [6.67, 5.16, 23.59], [6.39, 3.07, 23.84], [6.95, 1.06, 24.16], [4.53, 4.04, 24.32], [1.79, 3.48, 24.54], [7.7, 4.12, 36.22], [6.1, 2.53, 34.99], [7.69, 4.12, 33.73], [9.29, 5.71, 32.43], [7.7, 4.12, 31.16], [6.1, 2.53, 29.86], [7.65, 4.15, 28.57], [6.14, 2.56, 27.22], [7.86, 4.07, 26.07], [4.42, 4.12, 36.22], [2.83, 2.53, 34.99], [4.42, 4.12, 33.73], [6.02, 5.71, 32.43], [4.42, 4.12, 31.16], [2.83, 2.53, 29.86], [4.41, 4.12, 28.57], [2.85, 2.49, 27.32], [4.42, 4.14, 26.07], [1.24, 0.94, 36.22], [9.29, 5.7, 34.99], [1.23, 0.95, 33.73], [2.83, 2.53, 32.43], [1.24, 0.95, 31.16], [9.29, 5.7, 29.87], [1.24, 0.93, 28.55], [9.27, 5.7, 27.3], [1.01, 0.93, 25.92], [4.51, 0.94, 36.22], [6.02, 5.7, 34.99], [4.51, 0.95, 33.73], [6.1, 2.53, 32.43], [4.51, 0.95, 31.16], [6.01, 5.71, 29.85], [4.53, 0.94, 28.53], [5.98, 5.74, 27.26], [4.59, 0.95, 25.95]], "largest_force_eV_per_A": 0.041}, "notes_on_the_results": {"warnings": ["The Fermi level has reached r²SCAN's own conduction band, whose carriers hold it back, so the barriers are less sure. The edges are read just behind the relaxed atoms."]}, "run_times": ["structure search with the learned potential PET-MAD and D3 (108 atoms): 192 s on 16 vCPUs (AMD EPYC).", "r²SCAN+rVV10 potentials and edges of a bulk crystal in our DFT code (12 atoms): 6 s on 16 vCPUs (AMD EPYC).", "HSE06 band edges of a bulk crystal in our DFT code (12 atoms): 8 s on 16 vCPUs (AMD EPYC).", "r²SCAN+rVV10 relaxation of a slab in our DFT code, 3 runs (36 to 108 atoms): 74 to 360 s each on 16 vCPUs (AMD EPYC, Intel Xeon).", "r²SCAN+rVV10 single point of a slab in our DFT code, 3 runs (36 to 108 atoms): 50 to 205 s each on 16 vCPUs (AMD EPYC, Intel Xeon)."]}